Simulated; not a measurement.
{"series": "Adsorption of the compounds MH4 on β-Si₃N₄(0001) with 6.0 OH and 6.0 NH per nm²", "what_changes": "the central atom M", "about": "These values are gathered from the members' own records, and the series may have further members that aren't given here. A pair of members is compared in the methods that have both. The methods disagree on it if two put it in opposite orders, each by more than any stated margin, and it's otherwise too close to tell if one is within that margin. Signs are counted likewise. A percentage is null where the mean size is within the margin. Agreement between methods doesn't show that they're right.", "quantities": [{"quantity": "adsorption energy, in eV", "methods_and_checks": ["Plane-wave PAW DFT, with one adsorbate in a periodic slab's cell. A learned potential proposed the poses, r²SCAN+rVV10 relaxed the best, and the other functionals took its lowest structure, which they relaxed again on metals and left as it was elsewhere, so another form may be lower in them. Each value is for the lowest structure found in which the adsorbate stays whole, counted from the clean slab and the free adsorbate, and is negative for binding. A member that reacted in every start, or in effect in its lowest structure, is missing. Reactions weren't searched for and no barrier was calculated, so a member with no remark on a lower product may be only metastable too. Members can also differ in their cell, as each one's coverage shows, and unlike surfaces in their slab's thickness and in how fully they're ended."], "members": [{"member": "CH4", "note": "0.7 per nm²; no bond to the surface; counted from a metastable form of the clean slab; its class is unchecked against measurements", "r²SCAN+rVV10": -0.17, "rev-vdW-DF2": -0.12, "RPBE-D3": -0.16, "HSE06-D3": -0.15, "ωB97M-V": -0.18}, {"member": "SiH4", "note": "0.7 per nm²; no bond to the surface; counted from a metastable form of the clean slab; its class is unchecked against measurements", "r²SCAN+rVV10": -0.28, "rev-vdW-DF2": -0.23, "RPBE-D3": -0.26, "HSE06-D3": -0.33, "ωB97M-V": -0.32}, {"member": "GeH4", "note": "0.7 per nm²; no bond to the surface; counted from a metastable form of the clean slab; its class is unchecked against measurements", "r²SCAN+rVV10": -0.27, "rev-vdW-DF2": -0.21, "RPBE-D3": -0.26, "HSE06-D3": -0.33, "ωB97M-V": -0.31}], "agreement": {"margin": 0.05, "all methods": {"on_each_member's_sign": {"agree": 3, "disagree": 0}, "on_each_pair's_order": {"agree": 2, "disagree": 0, "too_close_to_tell": 1}}, "rev-vdW-DF2 against r²SCAN+rVV10": {"on_each_member's_sign": {"agree": 3, "disagree": 0}, "on_each_pair's_order": {"agree": 2, "disagree": 0, "too_close_to_tell": 1}, "mean_difference": 0.0533, "mean_absolute_difference_as_percent_of_the_mean_size": 22.2, "mean_absolute_difference_in_changes_between_members_as_percent_of_their_mean_size": 9.1}, "RPBE-D3 against r²SCAN+rVV10": {"on_each_member's_sign": {"agree": 3, "disagree": 0}, "on_each_pair's_order": {"agree": 2, "disagree": 0, "too_close_to_tell": 1}, "mean_difference": 0.0133, "mean_absolute_difference_as_percent_of_the_mean_size": 5.6, "mean_absolute_difference_in_changes_between_members_as_percent_of_their_mean_size": 9.1}, "HSE06-D3 against r²SCAN+rVV10": {"on_each_member's_sign": {"agree": 3, "disagree": 0}, "on_each_pair's_order": {"agree": 2, "disagree": 0, "too_close_to_tell": 1}, "mean_difference": -0.03, "mean_absolute_difference_as_percent_of_the_mean_size": 18.1, "mean_absolute_difference_in_changes_between_members_as_percent_of_their_mean_size": 72.7}, "ωB97M-V against r²SCAN+rVV10": {"on_each_member's_sign": {"agree": 3, "disagree": 0}, "on_each_pair's_order": {"agree": 2, "disagree": 0, "too_close_to_tell": 1}, "mean_difference": -0.03, "mean_absolute_difference_as_percent_of_the_mean_size": 12.5, "mean_absolute_difference_in_changes_between_members_as_percent_of_their_mean_size": 27.3}}}]}